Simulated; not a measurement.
{"subject": "Segregation of Ru to the Σ19 (116)[1-10] symmetric tilt boundary of Mo (bcc)", "series": ["Guests at the Σ19 (116)[1-10] symmetric tilt boundary of Mo (bcc), in which the guest changes", "Ru at the grain boundaries of Mo (bcc), in which the boundary changes", "Ru at the Σ19 (116)[1-10] symmetric tilt boundary of bcc metals, in which the host changes"], "method": "Plane-wave PAW r²SCAN, at a cutoff of 450 eV, with no spin–orbit coupling, zero-point energy or entropy. The periodic cell has 108 sites and one guest for every 0.61 nm² of the boundary, 8.2 Å from its images. Its size is fixed, and its second boundary, whose atoms are held, is 14.1 Å away. The learned potential PET-MAD proposed forms at the boundary from 30 starts. r²SCAN relaxed 8 of those forms, mostly the likeliest to be lowest. The perfect crystal, in a cell of 128 sites, was searched likewise. The starts had the guest both on sites and in holes, and an atom that it replaces goes to the perfect crystal. One of the forms at the boundary came instead from our search for this guest's hops. A guest beside a vacancy wasn't tried, and a large one may lie lower there. Relaxations ran to 0.015 eV/Å, looser than the program's default, on 6 k-points with a Gaussian smearing of 0.25 eV. Each energy is a single point on 32 k-points, at a smearing of 0.15 eV, with a search for lower electronic states, extrapolated to no smearing. In those the program solves a few k-points and interpolates to the rest, which isn't its default, and the search's trials take a coarser mesh. The other cells' meshes are about as dense. The other methods are such single points on r²SCAN's lowest structures, scaled to their own volume of Mo: PBEsol (360 eV, lengths × 0.9932) and RPBE (360 eV, lengths × 1.008). Neighbours are an element's atoms up to 1.25 times as far as its nearest. A segregation energy is a form's energy less that of the guest's lowest form in the perfect crystal, so a negative one means that the boundary binds it. Whether the guest would dissolve or precipitate isn't tested.", "known_errors": "In our tests on 14 cases in metals, twice the area moved the lowest segregation energy by 0.04 eV on average (6% of the mean size, and at most 0.20 eV), and the change in the work of separation by 0.05 eV on average (5% of the mean size, and at most 0.39 eV). Harder searches on other potentials found a form over 0.05 eV lower, in the bulk or at the boundary, in none of 40 random cases, and on the faces in 1 of 40.", "lab_check": "This sort missed its lab check, of segregation energies in metals. Differences between guests' enthalpies in one metal were off by 0.43 eV, or 139% of their measured size. The median of three of our higher-energy boundaries stood for a polycrystal. Ours is the lowest site's energy at 0 K, while a measurement is made hot, and averages over many sites.", "clean_boundary": {"method": "r²SCAN", "crystal": "bcc", "sigma": 19, "disorientation_deg": 26.53, "energy_J_m2": 2.155, "excess_volume_A": 0.3, "work_of_separation_J_m2": 4.65, "roomiest_hole_radius_A": 2.23, "roomiest_hole_radius_in_the_bulk_A": 1.76, "repeat_in_coincidence_cells": 1, "found_by": "A search of 2,052 trials on interatomic potentials, ranked by the learned PET-MAD, varied the grains' slide, the boundary's number of atoms and its repeat, at the crystal's composition. r²SCAN relaxed the lowest candidates, and this is the lowest of those that ended soundly, or the simplest that ties with it. Another form lies within 3% of its energy."}, "in_the_perfect_crystal": [{"form": "in place of Mo", "r²SCAN": {"site_without_the_guest": {"neighbours": "14 Mo at a mean 2.91 Å", "Voronoi_volume_A3": 15.6}, "guest_to_neighbours_A": {"Mo": [2.74, 2.74, 2.74, 2.74, 2.74, 2.74, 2.74, 2.74, 3.12, 3.12, 3.12, 3.12, 3.12, 3.12]}, "guest_Voronoi_volume_A3": 15.7, "largest_move_of_the_host_A": 0.03, "guest_Bader_charge_e": -0.86}}], "at_the_boundary": [{"form": "interstitial, 0.5 Å from the plane", "such_places_per_nm2": 6.54, "r²SCAN": {"nearest_site_of_the_clean_cell_A": 1.37, "guest_to_neighbours_A": {"Mo": [2.4, 2.52, 2.53, 2.57, 2.72, 2.72, 2.75]}, "guest_Voronoi_volume_A3": 15.8, "largest_move_of_the_host_A": 1.24, "guest_Bader_charge_e": -0.8, "segregation_energy_eV": -1.25}}, {"form": "in place of Mo, 0.5 Å from the plane (the tightest site)", "such_places_per_nm2": 3.27, "r²SCAN": {"site_without_the_guest": {"neighbours": "11 Mo at a mean 2.75 Å", "Voronoi_volume_A3": 14.7}, "guest_to_neighbours_A": {"Mo": [2.51, 2.58, 2.6, 2.63, 2.63, 2.63, 2.64, 2.83, 2.83, 3.07, 3.07]}, "guest_Voronoi_volume_A3": 14.3, "largest_move_of_the_host_A": 0.11, "guest_Bader_charge_e": -1.04, "segregation_energy_eV": -1.17}}, {"form": "in place of Mo, 0.9 Å from the plane", "such_places_per_nm2": 3.27, "r²SCAN": {"site_without_the_guest": {"neighbours": "11 Mo at a mean 2.79 Å", "Voronoi_volume_A3": 15.7}, "guest_to_neighbours_A": {"Mo": [2.5, 2.61, 2.63, 2.63, 2.64, 2.64, 2.72, 2.8, 2.85, 3.12, 3.12]}, "guest_Voronoi_volume_A3": 14.8, "largest_move_of_the_host_A": 0.16, "guest_Bader_charge_e": -1.0, "segregation_energy_eV": -1.04}}, {"form": "in place of Mo, 1.9 Å from the plane", "such_places_per_nm2": 3.27, "r²SCAN": {"site_without_the_guest": {"neighbours": "13 Mo at a mean 2.88 Å", "Voronoi_volume_A3": 15.7}, "guest_to_neighbours_A": {"Mo": [2.58, 2.62, 2.64, 2.64, 2.69, 2.69, 2.72, 2.88, 2.97, 3.16, 3.16]}, "guest_Voronoi_volume_A3": 15.5, "largest_move_of_the_host_A": 0.08, "guest_Bader_charge_e": -0.87, "segregation_energy_eV": -0.67}}, {"form": "in place of Mo, 2.3 Å from the plane", "such_places_per_nm2": 3.27, "r²SCAN": {"site_without_the_guest": {"neighbours": "13 Mo at a mean 2.89 Å", "Voronoi_volume_A3": 16.2}, "guest_to_neighbours_A": {"Mo": [2.58, 2.65, 2.65, 2.66, 2.71, 2.71, 2.75, 2.91, 3.01, 3.14, 3.14, 3.23, 3.23]}, "guest_Voronoi_volume_A3": 15.9, "largest_move_of_the_host_A": 0.16, "guest_Bader_charge_e": -0.82, "segregation_energy_eV": -0.53}}, {"form": "in place of Mo, 1.0 Å from the plane (the roomiest site)", "such_places_per_nm2": 3.27, "r²SCAN": {"site_without_the_guest": {"neighbours": "11 Mo at a mean 2.99 Å", "Voronoi_volume_A3": 19.6}, "guest_to_neighbours_A": {"Mo": [2.57, 2.66, 2.7, 2.71, 2.88, 2.99, 3.07, 3.07, 3.15, 3.21]}, "guest_Voronoi_volume_A3": 18.6, "largest_move_of_the_host_A": 0.23, "guest_Bader_charge_e": -0.72, "segregation_energy_eV": -0.43}}], "lowest_form": {"segregation_energy_eV": {"r²SCAN": -1.25, "PBEsol": -1.23, "RPBE": -1.2}, "agreement": "The methods agree on the sign. In r²SCAN, PBEsol and RPBE the boundary binds the guest. They span 0.05 eV, or 4% of the largest."}, "cohesion": {"method": "The cell is parted at the weakest cut that was found for the clean boundary (others may be as weak) by 13 Å of vacuum, with a dipole correction, and relaxed. The change in the work of separation is the guest's energy on the faces less that in its lowest form at the boundary (Rice and Wang's measure), so a positive one strengthens it and a negative one embrittles it. This is ideal brittle parting, with no plasticity, and it matters only as far as the guest gathers there. r²SCAN relaxed 4 of the potential's forms on the faces.", "lab_check": "This sort passed its lab check, of the sign of a guest's effect on cohesion in metals. Most of those measurements are loose, and the size of the change is unchecked.", "with_the_guest_in_its_lowest_form_on_or_just_under_either_face": {"form": "in place of Mo, 0.6 Å beneath the outermost plane of a face, though open to the vacuum", "r²SCAN": {"site_without_the_guest": {"neighbours": "5 Mo at a mean 2.67 Å"}, "guest_to_neighbours_A": {"Mo": [2.56, 2.58, 2.58, 2.63, 2.89, 3.14, 3.14, 3.19, 3.19]}, "largest_move_of_the_host_A": 0.07, "guest_Bader_charge_e": -0.77, "change_in_work_function_eV": 0.03, "segregation_energy_eV": -1.15}, "change_in_work_of_separation_eV_per_guest": {"r²SCAN": 0.1, "PBEsol": 0.16, "RPBE": 0.1}, "at_this_coverage": {"r²SCAN": {"J_m2": 0.03, "percent_of_the_clean_work": 0.6}}, "agreement": "The methods agree on the sign. In r²SCAN, PBEsol and RPBE it raises the work of separation of the boundary. They span 0.06 eV, or 38% of the largest."}, "with_the_guest_left_where_that_cut_finds_it": {"form": "added, 0.4 Å beyond the outermost plane of a face", "r²SCAN": {"guest_to_neighbours_A": {"Mo": [2.55, 2.55, 2.55, 2.55, 2.8, 3.11, 3.11]}, "largest_move_of_the_host_A": 0.1, "guest_Bader_charge_e": -0.81, "change_in_work_function_eV": 0.28, "segregation_energy_eV": -0.99}, "change_in_work_of_separation_eV_per_guest": {"r²SCAN": 0.26, "PBEsol": 0.32, "RPBE": 0.24}, "at_this_coverage": {"r²SCAN": {"J_m2": 0.07, "percent_of_the_clean_work": 1.5}}, "agreement": "The methods agree on the sign. In r²SCAN, PBEsol and RPBE it raises the work of this parting, which isn't the easiest. They span 0.08 eV, or 25% of the largest."}}, "structure": {"about": "The lowest form at the boundary, relaxed in r²SCAN, in Å, from the guest outwards. The boundary is normal to z.", "cell": [[4.456, 6.867, 0.0], [-4.456, 6.867, 0.0], [0.0, 0.0, 28.196]], "atoms": "Ru 0.00 0.00 0.00; Mo 2.40 0.06 -0.01; Mo -1.04 0.45 2.26; Mo -1.05 0.40 -2.26; Mo -1.03 2.35 0.01; Mo 1.26 -2.41 -0.01; Mo -1.00 -2.11 1.41; Mo -1.02 -2.13 -1.41; Mo 1.27 2.39 -1.68; Mo 1.27 2.41 1.65; Mo -3.27 0.09 -0.47; Mo 1.28 -1.69 2.77; Mo 1.26 -1.73 -2.81; Mo 1.27 0.78 3.74; Mo 1.26 0.73 -3.78; Mo 3.59 0.39 -2.27; Mo 3.60 0.44 2.25; Mo -0.97 2.88 -3.26; Mo -0.96 2.92 3.25; Mo 1.26 4.36 0.00; Mo -3.18 -1.73 2.81; Mo -0.91 -4.52 0.01; Mo -0.96 -1.38 4.31; Mo -3.19 -1.79 -2.85; Mo -0.97 -1.43 -4.33; Mo 1.28 -4.35 1.65; Mo 1.26 -4.35 -1.71; Mo -3.18 0.79 3.76; Mo -3.19 0.74 -3.78; Mo -0.93 4.71 -1.42; Mo -0.92 4.75 1.41; Mo -0.96 -3.94 3.25; Mo -0.97 -3.98 -3.26; Mo -0.96 1.15 5.29; Mo -0.97 1.08 -5.31; Mo 3.50 -1.39 4.32; Mo 3.49 -1.45 -4.34; Mo 1.26 3.24 -4.80; Mo 1.27 3.30 4.76; Mo 1.27 -1.02 5.79; Mo 1.26 -1.08 -5.84; Mo 1.27 -3.55 4.76; Mo 1.26 -3.60 -4.80; Mo 3.50 1.15 5.29; Mo 3.49 1.09 -5.31; Mo -3.19 -1.02 5.81; Mo -3.20 -1.08 -5.84; Mo 1.27 1.50 6.79; Mo 1.26 1.44 -6.83; Mo -0.96 -3.18 6.31; Mo -0.97 -3.25 -6.33; Mo -0.97 3.61 -6.33; Mo -0.96 3.69 6.31; Mo -0.96 -0.64 7.35; Mo -0.97 -0.72 -7.36; Mo -3.19 1.51 6.79; Mo -3.19 1.44 -6.83; Mo 3.50 -0.64 7.35; Mo 3.49 -0.72 -7.36; Mo 1.27 -2.82 7.82; Mo 1.26 -2.89 -7.86; Mo -0.96 1.88 8.33; Mo -0.97 1.80 -8.35; Mo 1.26 3.97 -7.86; Mo 1.27 4.05 7.83; Mo 1.27 -0.28 8.85; Mo 1.26 -0.36 -8.90; Mo -3.19 -0.28 8.86; Mo -3.19 -0.36 -8.91; Mo -0.96 -2.44 9.38; Mo -0.96 -4.98 8.33; Mo -0.96 -2.53 -9.38; Mo -0.96 -5.07 -8.35; Mo 1.27 2.22 9.80; Mo 1.26 2.15 -9.86; Mo -0.96 4.34 -9.38; Mo -0.96 4.43 9.37; Mo -0.96 0.08 10.42; Mo -0.97 -0.01 -10.43; Mo 1.27 -4.65 9.80; Mo 3.49 0.08 10.42; Mo 3.49 -0.01 -10.43; Mo 1.26 -4.72 -9.86; Mo 1.27 -2.05 10.89; Mo 1.26 -2.16 -10.92; Mo -0.96 2.58 11.30; Mo -0.96 2.49 -11.33; Mo 1.26 4.71 -10.92; Mo 1.27 4.82 10.89; Mo 1.27 0.43 11.95; Mo 1.26 0.34 -12.02; Mo -0.96 -4.29 11.30; Mo -0.96 -4.38 -11.33; Mo -3.19 0.43 11.95; Mo -3.19 0.34 -12.02; Mo -0.96 -1.76 -12.45; Mo -0.96 -1.62 12.49; Mo 1.27 2.94 12.67; Mo 1.27 2.85 -12.77; Mo 1.27 -3.92 12.67; Mo 1.27 -4.02 -12.77; Mo -0.96 5.10 -12.45; Mo -0.96 5.24 12.49; Mo -0.96 0.64 -13.61; Mo 3.49 0.64 -13.61; Mo 1.27 -1.48 14.06; Mo -0.96 3.21 14.05; Mo -3.19 -1.48 14.06; Mo -0.96 -3.66 14.05"}, "run_times": ["relaxations with the learned potential PET-MAD, which propose the guest's sites, 3 runs (108 to 128 atoms): 59 to 114 s each on 16 vCPUs (AMD EPYC, AMD EPYC 9755, Intel Xeon).", "r²SCAN relaxation, 24 runs (107 to 129 atoms): 177 to 2,214 s each on 8 vCPUs (AMD EPYC, AMD EPYC 9755, Intel Xeon).", "r²SCAN single point, with a search for lower electronic states, in the DFT code, 2 runs (108 to 128 atoms): 340 to 644 s each on 16 vCPUs (AMD EPYC).", "r²SCAN single point, with a search for lower electronic states, in the DFT code, 2 runs (108 to 128 atoms): 47 to 53 s each on one H200.", "PBEsol stresses of the perfect crystal, for its lattice, in the DFT code (1 atoms): 5 s on 16 vCPUs (AMD EPYC).", "PBEsol single point, with a search for lower electronic states, in the DFT code, 2 runs (128 atoms): 25 to 27 s each on one H200.", "RPBE stresses of the perfect crystal, for its lattice, in the DFT code (1 atoms): 4 s on 16 vCPUs (AMD EPYC).", "RPBE single point, with a search for lower electronic states, in the DFT code, 2 runs (128 atoms): 15 to 18 s each on one H200.", "r²SCAN single point, with a search for lower electronic states, in the DFT code, 9 runs (108 to 109 atoms): 33 to 61 s each on one H100.", "PBEsol single point, with a search for lower electronic states, in the DFT code, 2 runs (108 to 109 atoms): 491 to 715 s each on 8 vCPUs (AMD EPYC 9755, Intel Xeon).", "RPBE single point, with a search for lower electronic states, in the DFT code, 2 runs (108 to 109 atoms): 1,449 to 1,659 s each on 8 vCPUs (AMD EPYC 9755, Intel Xeon).", "PBEsol single point, with a search for lower electronic states, in the DFT code, 3 runs (108 to 109 atoms): 23 to 26 s each on one H100.", "RPBE single point, with a search for lower electronic states, in the DFT code, 3 runs (108 to 109 atoms): 25 to 28 s each on one H100."]}